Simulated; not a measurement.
{"property": "how strain changes a point defect's energies", "host": "silicon", "formula": "Si", "defect": "Pt on a site of Si paired with an interstitial O", "symbol": "Pt_Si–O_i", "method": "Plane-wave PAW DFT, in a supercell of 256 sites with one k-point away from Γ, Gaussian smearing of 0.01 eV and no symmetry, at 0 K and without vibrations, dispersion or spin–orbit coupling. Each charge starts from its own lowest site, structure and spin, which a search of many sites, rebonded shapes and random moves had found in r²SCAN and HSE06, without strain and with an older build. HSE06 relaxed the atoms to 0.005 eV/Å without strain, and to 0.01 at each strain of the series. DD-r²SCAN and r²SCAN each moved the atoms again, without strain. Each method has its own lattice and elastic constants, and its cutoff's middle is 510 eV in HSE06, 570 eV in DD-r²SCAN and 570 eV in r²SCAN. DD-r²SCAN is a dielectric-dependent global hybrid on r²SCAN, whose 8.5% of exact exchange is the inverse of r²SCAN's optical permittivity. G₀W₀ gives only the slope of the host's gap, on r²SCAN's orbitals and lattice and among 6×6×6 k-points, and warned that its gap or screening isn't converged. Each relaxed cell was searched for lower electronic states, with an open shell's net spin held. A strained one starts from the unstrained structure and magnetic order, so another form may come lower under strain. Dipoles come from the stress less the perfect supercell's, averaged over the defect's own symmetry. Charged formation energies have Kumagai and Oba's correction, with r²SCAN's static permittivity and its slope in the strain. Their dipoles take the band edge's own slope, in place of the program's estimated offset.", "known_error": "Against measurements, and as a share of their mean size, HSE06 missed the volumes of 12 dopants in Si, Ge, GaAs and diamond by 20% on average, the pressure shifts of 16 levels in Si, Ge, GaAs and InP by 19%, and the traceless dipoles of 6 defects in Si and diamond by 26%, with every clear sign right. Most of those levels' shifts are largely the band's own. No other host was checked, and so no oxide or nitride.", "definitions": "Strain and stress are positive in tension. The conventional cell's a lies along x and its b in the plane of x and y, and tensors are listed as xx, yy, zz, yz, xz and xy. The elastic dipole is minus the formation energy's slope in the strain, with the atoms' chemical potentials fixed. The relaxation volume is that energy's slope in the pressure, where 1 Å³ is 6.24 meV/GPa. It's the crystal's change of volume at a fixed number of sites. An atom's listed neighbours are only its nearest, and may leave out bonds that are over about a tenth longer. A charged defect's values depend on where its electrons go, and have the Fermi level tied to the valence band's top unless they name the conduction band. Where a strain splits either edge, dipoles and slopes take its mean, while the series takes the highest valence state and the lowest conduction one. Under biaxial strain the crystal is a film on the named plane with a free face, and under uniaxial stress a bar along the named direction with free sides, both by linear elasticity. Slopes are for the printed orientation under each equivalent plane or direction. The series takes at each sign the one that lowers the energy most, as if the defect could turn. Each charge is oriented and turned by itself, so the difference of two charges' printed slopes needn't be a level's.", "notes": [], "host_crystal": {"space_group": "Fd-3m", "a_b_c_Å": {"HSE06": [5.439, 5.439, 5.439], "DD-r²SCAN": [5.438, 5.438, 5.438], "r²SCAN": [5.444, 5.444, 5.444]}, "volume_per_atom_Å3": {"HSE06": 20.11, "DD-r²SCAN": 20.1, "r²SCAN": 20.17}, "bulk_modulus_GPa": {"HSE06": 98, "DD-r²SCAN": 99, "r²SCAN": 97}, "elastic_constants_in_HSE06_GPa": {"C11": 169, "C12": 63, "C44": 81}, "band_gap_eV": {"HSE06": 1.14, "DD-r²SCAN": 1.13, "r²SCAN": 0.77}, "gap_under_pressure_meV_per_GPa": {"HSE06": -17.8, "DD-r²SCAN": -17.0, "r²SCAN": -17.7, "G₀W₀": -15.4}, "dipole_to_add_per_unit_charge_for_the_conduction_band_in_HSE06_eV": [-1.7, -1.7, -1.7, 0.0, 0.0, 0.0]}, "states": [{"charge": 1, "net_spin_μB": 1, "structure_in_HSE06": {"point_group_within_0.04_Å": "m", "in_words": "One Pt has 4 Si at 2.33 to 2.37 Å, and lies 0.23 Å from a site of Si, which in the perfect crystal has 4 neighbours at a mean 2.35 Å. One O lies between the sites, with 2 Si at 1.60 to 1.62 Å. The host's other largest moves are Si by 0.51 Å and Si by 0.35 Å. The largest moments, in μB, are 0.19 on Pt and 0.10 on Si.", "nearest_atoms_Å": ["Pt -1.04 -1.03 0.28", "O 1.04 1.03 -0.28", "Si 0.17 0.17 -1.32", "Si 2.03 2.03 0.54", "Si -2.30 -2.30 -1.22", "Si 0.46 -2.18 1.72", "Si -2.18 0.46 1.72"]}, "Bader_charges_and_volumes_in_HSE06": "Pt -1.72 e and 30.0 Å³; O -1.71 e and 15.8 Å³", "elastic_dipole_eV": {"HSE06": [4.8, 4.8, 10.4, 5.9, 5.9, 5.0], "DD-r²SCAN": [4.8, 4.8, 10.3, 6.1, 6.1, 5.1], "r²SCAN": [4.8, 4.8, 10.2, 6.0, 6.0, 5.1]}, "relaxation_volume_Å3": {"HSE06": 10.9, "DD-r²SCAN": 10.7, "r²SCAN": 10.9}, "relaxation_volume_with_the_Fermi_level_at_the_conduction_band_Å3": {"HSE06": 8.0, "DD-r²SCAN": 8.0, "r²SCAN": 8.1}, "slopes_of_the_formation_energy": {"meV_per_%_of_biaxial_strain": {"(0 0 1)": {"HSE06": -18, "DD-r²SCAN": -19, "r²SCAN": -21}, "(0 1 0), (1 0 0)": {"HSE06": -117, "DD-r²SCAN": -116, "r²SCAN": -114}}, "meV_per_%_of_strain_under_uniaxial_stress": {"[1 1 0]": {"HSE06": -61, "DD-r²SCAN": -64, "r²SCAN": -64}, "[1 -1 0]": {"HSE06": 44, "DD-r²SCAN": 45, "r²SCAN": 44}, "[1 0 -1], [0 1 -1]": {"HSE06": 8, "DD-r²SCAN": 10, "r²SCAN": 10}, "[0 1 1], [1 0 1]": {"HSE06": -117, "DD-r²SCAN": -119, "r²SCAN": -117}}}}, {"charge": 0, "net_spin_μB": 0, "structure_in_HSE06": {"point_group_within_0.04_Å": "m", "in_words": "One Pt has 4 Si at 2.31 to 2.35 Å, and lies 0.28 Å from a site of Si, which in the perfect crystal has 4 neighbours at a mean 2.35 Å. One O lies between the sites, with 2 Si at 1.62 Å. The host's other largest moves are Si by 0.56 Å and Si by 0.32 Å.", "nearest_atoms_Å": ["Pt -1.05 -1.04 0.28", "O 1.05 1.04 -0.28", "Si 2.03 2.03 0.55", "Si 0.16 0.16 -1.29", "Si -2.25 -2.25 -1.29", "Si 0.45 -2.06 1.77", "Si -2.07 0.45 1.78"]}, "Bader_charges_and_volumes_in_HSE06": "Pt -1.88 e and 30.1 Å³; O -1.72 e and 15.8 Å³", "elastic_dipole_eV": {"HSE06": [1.9, 1.9, 13.8, 7.5, 7.5, 5.2], "DD-r²SCAN": [2.0, 2.0, 13.7, 7.6, 7.6, 5.3], "r²SCAN": [2.2, 2.2, 13.4, 7.5, 7.5, 5.2]}, "relaxation_volume_Å3": {"HSE06": 9.6, "DD-r²SCAN": 9.6, "r²SCAN": 9.8}, "slopes_of_the_formation_energy": {"meV_per_%_of_biaxial_strain": {"(0 0 1)": {"HSE06": 63, "DD-r²SCAN": 60, "r²SCAN": 55}, "(0 1 0), (1 0 0)": {"HSE06": -143, "DD-r²SCAN": -142, "r²SCAN": -140}}, "meV_per_%_of_strain_under_uniaxial_stress": {"[1 1 0]": {"HSE06": -25, "DD-r²SCAN": -28, "r²SCAN": -30}, "[1 -1 0]": {"HSE06": 85, "DD-r²SCAN": 84, "r²SCAN": 81}, "[1 0 -1], [0 1 -1]": {"HSE06": 13, "DD-r²SCAN": 15, "r²SCAN": 14}, "[0 1 1], [1 0 1]": {"HSE06": -146, "DD-r²SCAN": -148, "r²SCAN": -145}}}}, {"charge": -1, "net_spin_μB": 1, "structure_in_HSE06": {"point_group_within_0.04_Å": "m", "in_words": "One Pt has 4 Si at 2.29 to 2.34 Å, and lies 0.26 Å from a site of Si, which in the perfect crystal has 4 neighbours at a mean 2.35 Å. One O lies between the sites, with 2 Si at 1.61 to 1.62 Å. The host's other largest moves are Si by 0.58 Å and Si by 0.31 Å. The largest moments, in μB, are 0.22 on Pt, 0.12 on Si and 0.12 on Si.", "nearest_atoms_Å": ["O 1.05 1.05 -0.32", "Pt -1.05 -1.05 0.32", "Si 2.01 2.01 0.54", "Si 0.12 0.12 -1.27", "Si -2.22 -2.22 -1.26", "Si 0.49 -2.14 1.72", "Si -2.14 0.49 1.71"]}, "Bader_charges_and_volumes_in_HSE06": "Pt -1.94 e and 30.2 Å³; O -1.72 e and 15.7 Å³", "elastic_dipole_eV": {"HSE06": [3.5, 3.5, 11.8, 7.5, 7.5, 1.2], "DD-r²SCAN": [3.5, 3.5, 11.7, 7.7, 7.7, 1.4], "r²SCAN": [3.5, 3.5, 11.4, 7.5, 7.5, 1.5]}, "relaxation_volume_Å3": {"HSE06": 10.2, "DD-r²SCAN": 10.1, "r²SCAN": 10.2}, "relaxation_volume_with_the_Fermi_level_at_the_conduction_band_Å3": {"HSE06": 13.0, "DD-r²SCAN": 12.8, "r²SCAN": 13.0}, "slopes_of_the_formation_energy": {"meV_per_%_of_biaxial_strain": {"(0 0 1)": {"HSE06": 18, "DD-r²SCAN": 16, "r²SCAN": 14}, "(0 1 0), (1 0 0)": {"HSE06": -127, "DD-r²SCAN": -126, "r²SCAN": -124}}, "meV_per_%_of_strain_under_uniaxial_stress": {"[1 1 0]": {"HSE06": -5, "DD-r²SCAN": -7, "r²SCAN": -9}, "[1 -1 0]": {"HSE06": 22, "DD-r²SCAN": 22, "r²SCAN": 22}, "[1 0 -1], [0 1 -1]": {"HSE06": 21, "DD-r²SCAN": 23, "r²SCAN": 22}, "[0 1 1], [1 0 1]": {"HSE06": -139, "DD-r²SCAN": -141, "r²SCAN": -138}}}}], "levels": [{"transition": "(+1/0)", "notes": ["In r²SCAN it lies outside the gap."], "above_the_valence_band_eV": {"HSE06": 0.09, "DD-r²SCAN": 0.12, "r²SCAN": 0.0}, "growth_of_its_distance_from_the_valence_band_meV_per_GPa": {"HSE06": -8, "DD-r²SCAN": -7, "r²SCAN": -7}, "growth_of_its_distance_from_the_conduction_band_meV_per_GPa": {"HSE06": -10, "DD-r²SCAN": -10, "r²SCAN": -11}}, {"transition": "(0/-1)", "above_the_valence_band_eV": {"HSE06": 0.95, "DD-r²SCAN": 0.89, "r²SCAN": 0.73}, "growth_of_its_distance_from_the_valence_band_meV_per_GPa": {"HSE06": 4, "DD-r²SCAN": 3, "r²SCAN": 2}, "growth_of_its_distance_from_the_conduction_band_meV_per_GPa": {"HSE06": -21, "DD-r²SCAN": -20, "r²SCAN": -20}}], "agreement_of_the_methods": "Each of the defect's volumes and slopes has 3 methods. Of the 26 that aren't close to zero, they agree on every sign, and their range is a median 3% of the largest size. They agree on the order of the charges' volumes.", "series_in_HSE06": {"hydrostatic_pressure": {"volume_change_%": [-1.5, 0.0, 1.5], "pressure_GPa": [1.52, 0.0, -1.42], "band_gap_eV": [1.109, 1.136, 1.162], "charge_+1": {"change_in_formation_energy_meV": [102, 0, -98], "the_same_at_the_conduction_band_meV": [75, 0, -72], "mean_distance_from_Pt_to_its_4_nearest_Si_Å": [2.344, 2.354, 2.363], "mean_distance_from_O_to_its_2_nearest_Si_Å": [1.611, 1.613, 1.615]}, "charge_0": {"change_in_formation_energy_meV": [89, 0, -87], "mean_distance_from_Pt_to_its_4_nearest_Si_Å": [2.324, 2.333, 2.341], "mean_distance_from_O_to_its_2_nearest_Si_Å": [1.614, 1.616, 1.618]}, "charge_-1": {"change_in_formation_energy_meV": [94, 0, -92], "mean_distance_from_Pt_to_its_4_nearest_Si_Å": [2.309, 2.317, 2.325], "mean_distance_from_O_to_its_2_nearest_Si_Å": [1.613, 1.615, 1.618]}, "(+1/0)_above_the_valence_band_eV": [0.08, 0.092, 0.103], "(0/-1)_above_the_valence_band_eV": [0.95, 0.945, 0.94]}, "biaxial_strain_on_(0 0 1)_unless_another_is_named": {"strain_%": [-2.0, -1.0, 0.0, 1.0, 2.0], "stress_GPa": [-3.92, -1.9, 0.0, 1.8, 3.49], "volume_change_per_unit_strain": 1.26, "band_gap_eV": [0.89, 1.015, 1.136, 0.965, 0.8], "rise_of_the_valence_top_beyond_its_mean_slope_meV": [97, 46, 0, 86, 169], "what_spin–orbit_coupling_would_add_to_that_rise_meV": [0, 0, 0, -14, -15], "charge_+1": {"plane": ["(0 0 1)", "(0 0 1)", null, "(0 1 0)", "(0 1 0)"], "change_in_formation_energy_meV": [103, 57, 0, -36, -83], "the_same_at_the_conduction_band_meV": [-143, -64, 0, -207, -419], "mean_distance_from_Pt_to_its_4_nearest_Si_Å": [2.34, 2.347, 2.354, 2.362, 2.37], "mean_distance_from_O_to_its_2_nearest_Si_Å": [1.612, 1.613, 1.613, 1.615, 1.617]}, "charge_0": {"plane": ["(0 0 1)", "(0 0 1)", null, "(0 1 0)", "(0 1 0)"], "change_in_formation_energy_meV": [-162, -72, 0, -146, -294], "mean_distance_from_Pt_to_its_4_nearest_Si_Å": [2.321, 2.327, 2.333, 2.34, 2.348], "mean_distance_from_O_to_its_2_nearest_Si_Å": [1.614, 1.615, 1.616, 1.618, 1.62]}, "charge_-1": {"plane": ["(0 0 1)", "(0 0 1)", null, "(0 1 0)", "(0 1 0)"], "change_in_formation_energy_meV": [-163, -72, 0, -227, -470], "mean_distance_from_Pt_to_its_4_nearest_Si_Å": [2.306, 2.311, 2.317, 2.325, 2.332], "mean_distance_from_O_to_its_2_nearest_Si_Å": [1.613, 1.614, 1.615, 1.617, 1.619]}, "(+1/0)_above_the_valence_band_eV": [-0.173, -0.036, 0.092, -0.018, -0.119], "notes": ["At -2%, -1%, +1% and +2%, (+1/0) lies in the valence band, so the charge +1 isn't stable in the gap there, though the supercell holds it.", "At -2%, (0/-1) lies in the conduction band, so the charge -1 isn't stable in the gap there, though the supercell holds it."], "(0/-1)_above_the_valence_band_eV": [0.944, 0.945, 0.945, 0.864, 0.769]}, "uniaxial_stress_along_[1 1 0]_unless_another_is_named": {"strain_%": [-1.0, 0.0, 1.0], "stress_GPa": [-1.76, 0.0, 1.7], "volume_change_per_unit_strain": 0.59, "band_gap_eV": [1.027, 1.136, 1.048], "rise_of_the_valence_top_beyond_its_mean_slope_meV": [74, 0, 40], "what_spin–orbit_coupling_would_add_to_that_rise_meV": [-13, 0, -5], "charge_+1": {"direction": ["[1 -1 0]", null, "[0 1 1]"], "change_in_formation_energy_meV": [25, 0, -90], "the_same_at_the_conduction_band_meV": [-84, 0, -178], "mean_distance_from_Pt_to_its_4_nearest_Si_Å": [2.35, 2.354, 2.358], "mean_distance_from_O_to_its_2_nearest_Si_Å": [1.614, 1.613, 1.614]}, "charge_0": {"direction": ["[1 -1 0]", null, "[0 1 1]"], "change_in_formation_energy_meV": [-89, 0, -165], "mean_distance_from_Pt_to_its_4_nearest_Si_Å": [2.329, 2.333, 2.336], "mean_distance_from_O_to_its_2_nearest_Si_Å": [1.616, 1.616, 1.618]}, "charge_-1": {"direction": ["[1 -1 0]", null, "[0 1 1]"], "change_in_formation_energy_meV": [-99, 0, -195], "mean_distance_from_Pt_to_its_4_nearest_Si_Å": [2.314, 2.317, 2.321], "mean_distance_from_O_to_its_2_nearest_Si_Å": [1.616, 1.615, 1.617]}, "(+1/0)_above_the_valence_band_eV": [-0.022, 0.092, 0.017], "notes": ["At -1%, (+1/0) lies in the valence band, so the charge +1 isn't stable in the gap there, though the supercell holds it."], "(0/-1)_above_the_valence_band_eV": [0.936, 0.945, 0.915]}}, "run_times": ["HSE06 relaxation and search for lower states of the perfect supercell, in the DFT code (256 atoms): 48 s on one H200.", "HSE06 relaxation and search for lower states, in the DFT code, 3 runs (257 atoms): 67 to 98 s each on one H100.", "HSE06 relaxations and searches for lower states under strain of the perfect supercell, in the DFT code, 5 runs (256 atoms): 83 to 147 s each on one H200.", "HSE06 relaxations and searches for lower states under strain, in the DFT code, 3 runs (257 atoms): 435 to 510 s each on one H100.", "DD-r²SCAN relaxation and search for lower states of the perfect supercell, in the DFT code (256 atoms): 62 s on one H200.", "DD-r²SCAN relaxation and search for lower states, in the DFT code, 3 runs (257 atoms): 75 to 118 s each on one H100.", "r²SCAN relaxation and search for lower states of the perfect supercell, in the DFT code (256 atoms): 229 s on 16 vCPUs (AMD EPYC).", "r²SCAN relaxation and search for lower states, in the DFT code, 3 runs (257 atoms): 499 to 1,608 s each on 16 vCPUs (AMD EPYC, Intel Xeon)."]}